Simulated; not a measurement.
{"series": "Adsorption of ammonia and the methylamines on amorphous Al₂O₃ with 7.2 OH per nm²", "what_changes": "the number of methyl groups", "about": "These values are gathered from the members' own records, and the series may have further members that aren't given here. A pair of members is compared in the methods that have both. The methods disagree on it if two put it in opposite orders, each by more than any stated margin, and it's otherwise too close to tell if one is within that margin. Signs are counted likewise. A percentage is null where the mean size is within the margin. Agreement between methods doesn't show that they're right.", "quantities": [{"quantity": "adsorption energy, in eV", "methods_and_checks": ["Plane-wave PAW DFT, with one adsorbate in a periodic slab's cell. A learned potential proposed the poses, r²SCAN+rVV10 relaxed the best, and the other functionals took its lowest structure, which they relaxed again on metals and left as it was elsewhere, so another form may be lower in them. Each value is for the lowest structure found in which the adsorbate stays whole, counted from the clean slab and the free adsorbate, and is negative for binding. A member that reacted in every start, or in effect in its lowest structure, is missing. Reactions weren't searched for and no barrier was calculated, so a member with no remark on a lower product may be only metastable too. Members can also differ in their cell, as each one's coverage shows, and unlike surfaces in their slab's thickness and in how fully they're ended."], "members": [{"member": "NH3", "note": "0.9 per nm²; N bonded to the surface's Al at 2.04 Å; counted from a metastable form of the clean slab; its class is unchecked against measurements", "r²SCAN+rVV10": -1.23, "rev-vdW-DF2": -1.14, "RPBE-D3": -1.1, "HSE06-D3": -1.18, "ωB97M-V": -1.22}, {"member": "MeNH2", "note": "0.9 per nm²; N bonded to the surface's Al at 2.03 Å; counted from a metastable form of the clean slab; its class is unchecked against measurements", "r²SCAN+rVV10": -1.44, "rev-vdW-DF2": -1.33, "RPBE-D3": -1.31, "HSE06-D3": -1.39, "ωB97M-V": -1.45}, {"member": "HNMe2", "note": "0.9 per nm²; N bonded to the surface's Al at 2.06 Å; counted from a metastable form of the clean slab; its class is unchecked against measurements", "r²SCAN+rVV10": -1.51, "rev-vdW-DF2": -1.38, "RPBE-D3": -1.4, "HSE06-D3": -1.45, "ωB97M-V": -1.55}, {"member": "NMe3", "note": "0.9 per nm²; N bonded to the surface's Al at 2.10 Å; counted from a metastable form of the clean slab; its class is unchecked against measurements", "r²SCAN+rVV10": -1.41, "rev-vdW-DF2": -1.3, "RPBE-D3": -1.35, "HSE06-D3": -1.35, "ωB97M-V": -1.5}], "agreement": {"margin": 0.05, "all methods": {"on_each_member's_sign": {"agree": 4, "disagree": 0}, "on_each_pair's_order": {"agree": 3, "disagree": 0, "too_close_to_tell": 3}}, "rev-vdW-DF2 against r²SCAN+rVV10": {"on_each_member's_sign": {"agree": 4, "disagree": 0}, "on_each_pair's_order": {"agree": 4, "disagree": 0, "too_close_to_tell": 2}, "mean_difference": 0.11, "mean_absolute_difference_as_percent_of_the_mean_size": 7.9, "mean_absolute_difference_in_changes_between_members_as_percent_of_their_mean_size": 13.8}, "RPBE-D3 against r²SCAN+rVV10": {"on_each_member's_sign": {"agree": 4, "disagree": 0}, "on_each_pair's_order": {"agree": 4, "disagree": 0, "too_close_to_tell": 2}, "mean_difference": 0.107, "mean_absolute_difference_as_percent_of_the_mean_size": 7.7, "mean_absolute_difference_in_changes_between_members_as_percent_of_their_mean_size": 26.4}, "HSE06-D3 against r²SCAN+rVV10": {"on_each_member's_sign": {"agree": 4, "disagree": 0}, "on_each_pair's_order": {"agree": 5, "disagree": 0, "too_close_to_tell": 1}, "mean_difference": 0.055, "mean_absolute_difference_as_percent_of_the_mean_size": 3.9, "mean_absolute_difference_in_changes_between_members_as_percent_of_their_mean_size": 4.6}, "ωB97M-V against r²SCAN+rVV10": {"on_each_member's_sign": {"agree": 4, "disagree": 0}, "on_each_pair's_order": {"agree": 4, "disagree": 0, "too_close_to_tell": 2}, "mean_difference": -0.0325, "mean_absolute_difference_as_percent_of_the_mean_size": 2.7, "mean_absolute_difference_in_changes_between_members_as_percent_of_their_mean_size": 37.9}}}]}